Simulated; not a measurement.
{"formula": "Sr2Ti7O16", "space_group": "R-3", "property": "pair of antisites", "of": {"defect": "Sr and Ti on each other's sites", "charge": 0}, "method": {"name": "r²SCAN supercell, relaxed in a fixed cell", "program": "dft", "known_error": "It wasn't checked against measurement; in our tests larger cells changed it by up to 0.52 eV, and may change it by more where the two atoms aren't neighbours or leave their sites."}, "notes": ["Two nearby atoms of unlike elements, from among Sr and Ti, were exchanged in a supercell of 100 atoms that repeats every 10.9 Å, and all atoms were relaxed in the fixed cell.", "Only the neutral defect was calculated, though in a crystal with a gap a charged one may cost less.", "An element's sites are numbered in the order in which the structure lists them.", "The remaining notes are on the crystal's structure and ground state.", "The gap in r²SCAN is typically 20 to 30% too narrow, by our tests."], "values": {"energy_to_exchange_two_nearby_atoms_eV": 2.76}, "structure": {"cell": {"a": 6.094, "c": 25.025}, "sites": [["Sr", "6c", 0, 0, 0.3333], ["Ti", "3a", 0, 0, 0], ["Ti", "18f", 0.0007, 0.3731, 0.8831], ["O", "6c", 0, 0, 0.2323], ["O", "6c", 0, 0, 0.4322], ["O", "18f", 0.0059, 0.2699, 0.9551], ["O", "18f", 0.0171, 0.2837, 0.1373]], "relaxed_in": "r²SCAN", "starting_structure": "a guess, made by putting other elements into a known structure and scaling its cell"}, "ground_state": {"method": "r²SCAN", "program": "dft", "energy_above_hull_meV_per_atom": 69, "magnetic_order": "none"}, "notes_on_the_results": {"notes": ["The cheapest pair is Sr–Ti1 (3.52 Å), whose exchange takes 2.76 eV.", "The mean distance to the atoms that were nearest to each site goes from 2.52 to 2.34 Å with Ti on Sr's site (8 O, which end at 1.89 to 3.50 Å) and from 1.98 to 2.39 Å with Sr on Ti1's site (6 O, which end at 2.32 to 2.48 Å). Those atoms are each site's nearest before the swap, and needn't be so afterwards. The distances that shorten by 0.4 Å or more, to under 3.6 Å, are 3 O–Ti from 2.50 to 1.90 Å, 1 O–Ti from 2.55 to 2.00 Å, 1 O–Ti from 2.53 to 2.10 Å, 1 O–Ti from 3.52 to 2.97 Å, 1 O–O from 3.25 to 2.74 Å, 1 O–O from 3.62 to 2.75 Å and 10 more, which may include new bonds. In all, 2 O move by 0.6 to 1.0 Å.", "The crystal's gap in r²SCAN is 2.97 eV, and the swap leaves no level deep in it, and no free electrons or holes.", "A learned potential (PET-OMat) gave DFT its first guesses. It also pushed the atoms around this pair to look for other minima, and the lowest that it reached in that way led DFT to the form that counts. Also relaxed: Sr–Ti2 (3.50 Å), 0.26 eV higher; Sr–Ti1 (3.52 Å) from its first guess, 0.30 eV higher."]}, "run_times": {"this_property": ["The learned potential PET-OMat, relaxations of a supercell with an antisite pair (100 atoms, 2 defect positions): 62 s on 16 vCPUs (AMD EPYC).", "r²SCAN relaxation in a fixed cell, 4 runs (100 atoms, 9 k-points): from 74 s (6 steps) to 5.8 min (7 steps) on 16 vCPUs (Intel Xeon), summing to 11 min.", "r²SCAN single point, 7 runs (100 atoms): from 73 s (9 k-points, spin-polarised) to 2.0 min (3×3×3 k-mesh) on 16 vCPUs (Intel Xeon), summing to 11 min.", "r²SCAN single point, 2 runs (25 atoms): 15 s (36 k-points) and 29 s (108 k-points) on 4 vCPUs (Intel Xeon).", "Together these used 6.1 vCPU-hours.", "Its runs, timed or not, include those on the perfect crystal."]}}